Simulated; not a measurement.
{"property": "nucleation of a metal on a surface: a small cluster", "metal": "Pd", "atoms": 3, "substrate": "bare InP(110)", "series": ["Pd clusters on bare InP(110), by the number of atoms", "Clusters of 3 atoms on bare InP(110), by the metal", "Clusters of 3 Pd atoms, by the substrate"], "slab": "The slab was cut from the bulk crystal, with 5 atomic layers and a bare, relaxed back. The lowest 2 are held. Its cell has 60 atoms.", "method": "Plane-wave PAW DFT, with a dipole correction, a 2×2 k-mesh shifted off Γ and 0.03 eV of Gaussian smearing, from which the energies are extrapolated to none. r²SCAN+rVV10 (cutoff 450 eV) chose the structures. PBEsol (420 eV) and rev-vdW-DF2 (420 eV) relaxed those again wherever they give a value, with no wider search. All are on r²SCAN+rVV10's lattice. In the DFT code each final energy had a search for lower electronic states with collinear spins, which doesn't try every magnetic order. There is no spin–orbit, zero-point or thermal term, and no vibrations were calculated. The free atom is in each method's lowest state, which needn't be the real atom's.", "search": "The learned potentials PET-MAD-S v1.6.0 and PET-OMat-S v1.0.0 (with D3) and a third one relaxed 594 random, grown and altered starts, some of them as deep as the lone adatom, and any that split or came within 4.3 Å of its periodic image was dropped. r²SCAN+rVV10 at 450 eV on a 1×1 k-mesh shifted off Γ began to relax 12 of their low structures, and went on with 3, of which 2 had the full settings. A potential also chose some of the relaxations' steps, but every structure here ends on DFT's own forces (at most 0.06 eV/Å, or 0.08 in the other relaxed methods). The lone adatom was relaxed from a structure that another search had found.", "definitions": "On the learned potentials most of this metal's clusters break bonds of this surface, so flat and heaped ones aren't compared. The energies are of the lowest structure that was met by relaxing clusters onto the surface, and include any reaction, so the binding against free atoms is only a lower bound. A positive binding is a gain.", "known_errors": "This method missed our own marks against measurements. In r²SCAN+rVV10, dimers' binding on metals had a median error of 47% (0.09 eV; always guessing the measured median gives 34%), too strong in 6 of 14, with the right sign in 10 of 11 changes over 0.1 eV. Lone atoms' binding, nearly all on metals, had a median error of 26% (0.53 eV; always guessing the measured median gives 15%), too strong in 21 of 26, with the right sign in 48 of 62 changes over 0.1 eV. Whether the flat cluster of six is the lower gave the observed wetting in 50 of 59 pairs, and wrongly said 'wets' in 9 and 'does not wet' in 0, while guessing that metals alone are wetted gets 50. No nitride, silica or passivated face was among these. A search of twice the effort from another seed, on 5 random pairs of this sort, ended over 0.1 eV lower for 3 of 10 structures and as much higher for 1 (by at most 0.6 eV, or 4% of that one's binding against free atoms).", "doubts": ["Bulk Pd is magnetic in r²SCAN+rVV10, which the real metal isn't.", "Some of these results are doubtful; see the notes after them."], "energies_eV": {"binding per atom, against lone adatoms": {"r²SCAN+rVV10": 0.24, "PBEsol": 0.28, "rev-vdW-DF2": 0.45}, "energy per atom over the bulk metal": {"r²SCAN+rVV10": 0.31, "PBEsol": 0.03, "rev-vdW-DF2": 0.09}, "binding per atom, against free atoms": {"r²SCAN+rVV10": 4.13, "PBEsol": 4.41, "rev-vdW-DF2": 3.94}}, "agreement_on_the_sign": {"binding per atom, against lone adatoms": "all 3 methods agree"}, "structures_in_r²SCAN+rVV10": {"surface_cell_ang": [[12.49, 0.0], [0.0, 11.77]], "lowest": {"shape": "planar", "distances_between_neighbours_ang": [2.66, 2.99, 2.99], "each_atom's_nearest_in_the_slab_ang": ["P 2.33, P 2.66", "P 2.33, P 2.66", "P 2.32, P 2.39, P 2.40"], "heights_over_the_clean_slab's_highest_atom_but_H_ang": [-0.6, -0.6, -0.36], "slab_bonds_parted": {"In–P": 6}, "largest_move_of_a_slab_atom_but_H_ang": 2.87, "bader_charge_e": -0.8, "atoms'_Hirshfeld_moments_muB": [0.0, 0.0, 0.0], "moment_of_the_cell_muB": 0.0, "highest_filled_and_lowest_empty_level_on_the_mesh_from_the_vacuum_eV": [-4.98, -4.32], "binding_within_the_cluster_lifted_off_and_frozen_eV": 3.25, "binding_of_that_frozen_cluster_to_the_slab_eV": 9.13, "distance_to_its_periodic_image_ang": 9.2, "atoms_from_its_middle_ang": ["Pd -1.33 -0.88 -0.08", "Pd 1.33 -0.89 -0.08", "Pd 0.01 1.78 0.16"], "nearest_slab_atoms_ang": ["P 0.01 2.68 -1.98", "P 1.01 0.38 1.84", "P -1.04 0.42 1.83", "P -0.01 -2.66 -1.55", "In -2.16 1.14 -1.69", "In -4.05 -0.96 -0.25", "In 2.17 1.15 -1.68", "In 4.06 -0.95 -0.26", "In -0.01 4.54 -0.16", "In 0.03 -3.57 1.36"]}}, "lone_adatom": {"binding_against_the_free_atom_eV": {"r²SCAN+rVV10": 3.89, "PBEsol": 4.13, "rev-vdW-DF2": 3.49}, "in_r²SCAN+rVV10": {"each_atom's_nearest_in_the_slab_ang": ["P 2.40, P 2.58, In 2.60"], "heights_over_the_clean_slab's_highest_atom_but_H_ang": [-2.28], "largest_move_of_a_slab_atom_but_H_ang": 0.19, "bader_charge_e": -0.35, "atoms'_Hirshfeld_moments_muB": [0.0], "moment_of_the_cell_muB": 0.0, "highest_filled_and_lowest_empty_level_on_the_mesh_from_the_vacuum_eV": [-5.3, -3.78]}}, "free_atom's_unpaired_electrons": {"r²SCAN+rVV10": 0.0, "PBEsol": 0.0, "rev-vdW-DF2": 0.0, "HSE06+D3(BJ)": 0.0}, "bulk_metal_cohesive_energy_eV": {"r²SCAN+rVV10": 4.44, "PBEsol": 4.44, "rev-vdW-DF2": 4.02}, "clean_slab_in_r²SCAN+rVV10": {"band_edges_from_the_vacuum_on_a_2x2_mesh_through_Gamma_eV": [-5.41, -4.07]}, "other_runs": "Those of the lone adatom, the clean slab and the other references are in this pair's record of two atoms, and each smaller cluster's in its own.", "notes_on_the_results": {"doubts": ["The lone adatom lies 2.3 Å below the slab's highest atom but H, and so in the surface or a hollow of it.", "An atom of the lowest cluster of 2 lies 2.0 Å below the slab's highest atom but H, and so in the surface or a hollow of it.", "In r²SCAN+rVV10 the lone adatom has sunk into the surface, while 3 of the 3 atoms of the cluster that the energies use lie over 1.5 Å higher. So its bindings against lone adatoms include the cost of bringing those up, and don't say how atoms bind when they meet on top of the surface.", "On the learned potentials, bonds of the slab parted under 56% of the clusters of four that were let down on it. Such structures are many, so a lower one may well have been missed, for the lone adatom too."]}, "run_times": ["relaxations with a learned potential, and not DFT, 2 runs (63 atoms): 11 to 14 s each on one shared H100.", "search for a cluster's structures on the learned potential PET-MAD-S v1.6.0 (63 atoms): 699 s on 8 vCPUs (AMD EPYC).", "search for a cluster's structures on the learned potential PET-OMat-S v1.0.0 (63 atoms): 526 s on 8 vCPUs (AMD EPYC).", "r²SCAN+rVV10 points of a first look at a cluster, in the DFT code, 4 runs (63 atoms): 11 to 16 s each on one H100.", "r²SCAN+rVV10 points of a first look at a cluster (first steps chosen on PET-OMat-S v1.0.0, corrected to them), in the DFT code, 4 runs (63 atoms): 17 to 31 s each on one H100.", "r²SCAN+rVV10 points of a first look at a cluster (first steps chosen on PET-MAD-S v1.6.0, corrected to them), in the DFT code, 4 runs (63 atoms): 28 to 40 s each on one H100.", "r²SCAN+rVV10 points that relax a cluster (first steps chosen on PET-OMat-S v1.0.0, corrected to them), in the DFT code, 2 runs (63 atoms): 14 to 23 s each on one H100.", "r²SCAN+rVV10 points that relax a cluster (first steps chosen on PET-MAD-S v1.6.0, corrected to them), in the DFT code (63 atoms): 15 s on one H100.", "r²SCAN+rVV10 points that relax a cluster, with the search for lower states (first steps chosen on PET-OMat-S v1.0.0, corrected to them), in the DFT code (63 atoms): 25 s on one H100.", "r²SCAN+rVV10 points that relax a cluster, with the search for lower states (first steps chosen on PET-MAD-S v1.6.0, corrected to them), in the DFT code (63 atoms): 34 s on one H100.", "search for a cluster's structures at the lone adatom's depth, on the learned potential PET-MAD-S v1.6.0 (63 atoms): 100 s on 16 vCPUs (AMD EPYC).", "search for a cluster's structures at the lone adatom's depth, on the learned potential PET-OMat-S v1.0.0 (63 atoms): 40 s on 16 vCPUs (Intel Xeon).", "PBEsol points that relax a cluster, with the search for lower states (first steps chosen on PET-OMat-S v1.0.0, corrected to them), in the DFT code (63 atoms): 29 s on one H100.", "rev-vdW-DF2 points that relax a cluster, with the search for lower states (first steps chosen on PET-OMat-S v1.0.0, corrected to them), in the DFT code (63 atoms): 22 s on one H100.", "r²SCAN+rVV10 single points of a cluster lifted off its slab, with the search for lower states, in the DFT code (3 atoms): 12 s on one H100."]}